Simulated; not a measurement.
{"reaction": "HfF4 + CH3C(O)OH → Hf(CH3C(O)O)F3 + HF", "what": "Protolysis in the gas: the CH3C(O)O of CH3C(O)OH takes the place of F on Hf, and that leaves with its H.", "abbreviations": {"CH3C(O)O": "acetate"}, "about": "One reaction of two uncharged molecules in the gas. The first is a precursor for atomic layer or chemical vapour deposition, a fragment of one or the product of its earlier exchanges, and the other a co-reactant, etchant, by-product or radical that it may meet. Such reactions run where doses overlap, and are only analogues of those on a surface. The reaction was listed by rule, so the same pair may react faster in another way, and its molecules may never have been made. Each is taken as a monomer, though some, such as BH3 and many of Al's, dimerise. Formulas show which atoms are joined, and no multiple bonds.", "method": {"program": "PySCF 2.15.1, in Gaussian basis sets with density fitting. Elements beyond Kr have scalar-relativistic core potentials, and lighter ones no relativity.", "search": "The learned potential OrbMol-v2 searched each molecule's shapes, conformers and spins. It sought the path from random guesses with the bonds half made, and by drawing the free molecules together, and followed each saddle down on both sides. Isomers of one complex are taken to interconvert freely.", "structures": "The lowest few forms of each molecule and the lowest path's saddles were relaxed in ωB97X-D3(BJ), in def2-TZVP with def2-SVP on C and H. So were that path's intermediates, and the reactants' complex and the deepest one where the potential binds them by over 34 kJ/mol, in one whole spin. That functional also gave the harmonic vibrations (by finite differences), the dipoles, the Mayer bond orders and the Hirshfeld charges, whose free atoms are spherical, spin-restricted Hartree–Fock ones.", "energies": "Single points on those structures in def2-TZVPD, with no counterpoise correction. ωB97M-V is the main method, and each molecule has the spin that is lowest in it. Open shells are unrestricted, and so is a singlet saddle, pair's complex or molecule with a partly filled d shell, where ωB97X-D3(BJ) finds that lower. Those states were tested for stability only in that functional, from which the others start. The d⁰ molecules of Cr, Ru and Os were tested too, unless a doubt says otherwise, but are taken as open shells only where all four functionals prefer that by 8 kJ/mol or more, since exact exchange favours it. Other singlet molecules are restricted and untested. r²SCAN has no exact exchange, and usually puts barriers too low. Spin–orbit coupling is left out, but for the levels of free O, OH and halogen atoms, which are from separate first-order PBE0 runs in our DFT code.", "CCSD(T)": "On restricted Hartree–Fock orbitals with a frozen core, in def2-TZVPP, plus MP2's change on going to def2-QZVPP. It isn't extrapolated to a complete basis. Transition metals' outer s and p shells, and the d shells of Ga to Br and In to I, are correlated in these valence bases with no counterpoise correction, which overbinds their saddles and complexes (by up to 26 kJ/mol, or 39%, in a few tests in MP2).", "thermal_terms": "Ideal gases at 1 bar, of rigid rotors with unscaled harmonic vibrations, each in one conformer. The entropy of modes under about 100 cm⁻¹ is damped by Grimme's formula. All the methods share these terms.", "rates": "Transition-state theory from the free reactants over each saddle, with Eckart's tunnelling. That is in series with their meeting, as hard spheres 5 Å across, and with the products' parting, by detailed balance with such a meeting (or for a single product, with its falling apart at kT/h). They're forward rates, in the limit of high pressure, with any complex in a steady state. An error of 10 kJ/mol changes one eightfold at 300 °C. The shared entropies' error can be tenfold too, and isn't in the spread."}, "known_errors": ["Against measurements on small molecules, ωB97M-V missed three of our five marks. Its reaction enthalpies are off by 7 kJ/mol on average (8%) in 27 cases with no transition metal, which passed, and by 20 (24%) in 14 with one, which missed. Its 16 rates of abstraction are off threefold on average, which passed. Its 12 other rates are off twentyfold, and their changes between like cases by 106%, which missed. The worst are its only two of transition metals: Ti(NMe2)4 with NH3 is ten million times too slow, for no known reason, and Fe(CO)4 with H2, which changes spin, 20,000 times too fast. Its 20 activation energies are off by 7 kJ/mol (42%), which missed. In that order CCSD(T), which lacks that Ti case, is off by 6%, 16%, elevenfold, eightfold and 21%. Four more cases have no calculated rate. Nearly all the rates are of silanes and germanes, and none is of Mo, W, Ru, Rh or Ir, nor of an exchange between centres, a silylation, an addition to an oxo or a transfer of O.", "In 47 random cases with a rate, most of them small, a separate search from other random starts gave one over ten times higher in 1 (2%), by 300,000 times, and over ten times lower in 2.", "DFT refines only the potential's lowest saddle for a stage, unless that fails. "], "molecules": {"HfF4": {"spin": "singlet", "reacting_bonds": ["Hf–F 1.90 Å, order 0.98"], "charges_e": ["Hf +1.07"], "dipole_D": 0.01, "symmetry_number": 12}, "CH3C(O)OH": {"spin": "singlet", "reacting_bonds": ["H–O 0.97 Å, order 0.95"], "dipole_D": 1.77, "symmetry_number": 1}, "Hf(CH3C(O)O)F3": {"spin": "singlet", "reacting_bonds": ["Hf–O 2.16 Å, order 0.59; summed over that group's 2 donor atoms, 1.08"], "charges_e": ["Hf +0.95"], "dipole_D": 4.5, "symmetry_number": 1}, "HF": {"spin": "singlet", "reacting_bonds": ["H–F 0.93 Å, order 0.97"], "dipole_D": 1.9, "symmetry_number": 1}}, "reaction_enthalpy_at_298_K_kJ_mol": {"ωB97M-V": -3.1, "PW6B95-D3(BJ)": -1.1, "PBE0-D3(BJ)": 0.2, "r²SCAN-D4": 1.2, "CCSD(T)": -11.1, "range": "12.3 kJ/mol, of values near zero", "signs": "too near zero to tell"}, "of_which_zero_point_kJ_mol": -8.0, "reaction_entropy_at_298_K_J_mol_K": -9.0, "ωB97M-V_reaction_free_energy_at_1_bar_kJ_mol": {"100 °C": 1.0, "200 °C": 2.6, "300 °C": 4.2, "400 °C": 5.8}, "paths": [{"whole_spin": "singlet", "tries": 192, "path": "The lowest found. A lower one may exist.", "stages": [{"saddle_between": "the reactants' complex and the products' complex, by descents in DFT", "imaginary_mode_cm-1": "155i", "enthalpy_over_the_free_reactants_at_298_K_kJ_mol": {"ωB97M-V": -30.5, "PW6B95-D3(BJ)": -23.9, "PBE0-D3(BJ)": -25.9, "r²SCAN-D4": -35.6, "CCSD(T)": -33.1, "range": "11.7 kJ/mol, 39% of their mean size", "signs": "agree"}, "of_which_zero_point_kJ_mol": -2.1, "entropy_at_298_K_J_mol_K": -161.2, "parting": ["Hf–F 2.26 Å, order 0.35", "H–O 1.40 Å, order 0.25"], "forming": ["Hf–O 2.17 Å, order 0.56; summed over that group's 2 donor atoms, 0.75", "H–F 1.03 Å, order 0.69"], "charge_on_the_first_reactants_atoms_e": -0.07, "structure_Å": "Hf 0.00 0.00 0.00; F -0.87 -0.89 -1.89; F -1.33 -0.83 1.06; F 0.92 1.13 1.23; F 1.42 -1.22 -0.34; C -0.18 3.26 -2.68; H -0.09 3.12 -3.77; H 0.71 3.81 -2.33; H -1.08 3.84 -2.42; C -0.19 1.94 -1.99; O -0.84 1.78 -0.90; O 0.49 0.96 -2.44; H -0.28 -0.21 -2.38"}], "lowest_complexes_found": [{"what": "the reactants' complex", "enthalpy_over_the_free_reactants_at_298_K_kJ_mol": {"ωB97M-V": -108.2, "PW6B95-D3(BJ)": -102.2, "PBE0-D3(BJ)": -103.1, "r²SCAN-D4": -108.4, "range": "6.2 kJ/mol, 6% of their mean size", "signs": "agree"}, "entropy_at_298_K_J_mol_K": -155.6, "parting": ["Hf–F 1.99 Å, order 0.73", "H–O 1.00 Å, order 0.88"], "forming": ["Hf–O 2.27 Å, order 0.36", "H–F 1.63 Å, order 0.11"], "charge_on_the_first_reactants_atoms_e": -0.2}]}], "rates": {"°C": [100, 200, 300, 400], "log10_rate_constant_cm3_per_molecule_and_s": {"ωB97M-V": [-10.7, -11.5, -12.0, -12.3], "PW6B95-D3(BJ)": [-11.6, -12.2, -12.6, -12.8], "PBE0-D3(BJ)": [-11.3, -12.0, -12.4, -12.6], "r²SCAN-D4": [-10.4, -11.0, -11.5, -11.9], "CCSD(T)": [-10.4, -11.2, -11.7, -12.1], "range": [1.2, 1.2, 1.1, 0.9]}, "ωB97M-V_log10_chance_per_collision": [-1.2, -2.0, -2.6, -2.9], "ωB97M-V_limited_at_300_°C_by": "a saddle", "ωB97M-V_tunnelling_factor_at_the_highest_saddle": [1.0, 1.0, 1.0, 1.0]}, "doubts": ["Some of these results are doubtful; see the notes after them."], "notes_on_the_results": {"doubts": ["Its highest saddle lies below the free reactants in electronic energy, where transition-state theory overstates the rate. No barrier was sought on the way into the complex before it."]}, "run_times": ["search over shapes, conformers and spins, with the learned potential OrbMol-v2, 4 runs (2 to 11 atoms): 12 to 34 s each on 4 vCPUs (AMD EPYC).", "ωB97X-D3(BJ) relaxations and vibrations, and single points in four functionals, in PySCF, 2 runs (5 to 11 atoms): 80 to 733 s each on 8 vCPUs (AMD EPYC).", "ωB97X-D3(BJ) relaxations and vibrations, and single points in four functionals, in PySCF, 2 runs (2 to 8 atoms): 10 to 142 s each on 4 vCPUs (AMD EPYC).", "search for a reaction's path, with the learned potential OrbMol-v2, 2 runs (13 atoms): 359 to 589 s each on 16 vCPUs (AMD EPYC).", "ωB97X-D3(BJ) saddle search and vibrations, and single points in four functionals, in PySCF (13 atoms): 1,680 s on 8 vCPUs (AMD EPYC).", "ωB97X-D3(BJ) relaxation of a complex, its vibrations, and single points in four functionals, in PySCF (13 atoms): 911 s on 8 vCPUs (AMD EPYC).", "CCSD(T) in a triple-zeta basis, and MP2 in that and a quadruple-zeta one, in PySCF (13 atoms): 5,331 s on 32 vCPUs (AMD EPYC).", "CCSD(T) in a triple-zeta basis, and MP2 in that and a quadruple-zeta one, in PySCF, 2 runs (5 to 8 atoms): 94 to 209 s each on 8 vCPUs (AMD EPYC).", "CCSD(T) in a triple-zeta basis, and MP2 in that and a quadruple-zeta one, in PySCF (11 atoms): 1,855 s on 16 vCPUs (AMD EPYC).", "CCSD(T) in a triple-zeta basis, and MP2 in that and a quadruple-zeta one, in PySCF (2 atoms): 4 s on 4 vCPUs (AMD EPYC)."]}